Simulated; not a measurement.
{"subject": "Segregation of S to the Σ3 (112)[1-10] symmetric tilt boundary of Cu (fcc)", "series": ["Guests at the Σ3 (112)[1-10] symmetric tilt boundary of Cu (fcc), in which the guest changes", "S at the grain boundaries of Cu (fcc), in which the boundary changes", "S at the Σ3 (112)[1-10] symmetric tilt boundary of fcc metals, in which the host changes"], "method": "Plane-wave PAW r²SCAN, at a cutoff of 450 eV, with no spin–orbit coupling, zero-point energy or entropy. The periodic cell has 232 sites and one guest for every 0.63 nm² of the boundary, 8.0 Å from its images. Its size is fixed, and its second boundary, whose atoms are held, is 21.3 Å away. The learned potential PET-MAD proposed forms at the boundary from 68 starts. r²SCAN relaxed 8 of those forms, mostly the likeliest to be lowest. The perfect crystal, in a cell of 108 sites, was searched likewise. The starts had the guest both on sites and in holes, and an atom that it replaces goes to the perfect crystal. A guest beside a vacancy wasn't tried, and a large one may lie lower there. Relaxations ran to 0.015 eV/Å, looser than the program's default, on 6 k-points with a Gaussian smearing of 0.25 eV. Each energy is a single point on 21 k-points, at a smearing of 0.15 eV, with a search for lower electronic states, extrapolated to no smearing. In those the program solves a few k-points and interpolates to the rest, which isn't its default, and the search's trials take a coarser mesh. The other cells' meshes are about as dense. The other methods are such single points on r²SCAN's lowest structures, scaled to their own volume of Cu: PBEsol (360 eV, lengths × 0.9964) and RPBE (360 eV, lengths × 1.0269). Neighbours are an element's atoms up to 1.25 times as far as its nearest. A segregation energy is a form's energy less that of the guest's lowest form in the perfect crystal, so a negative one means that the boundary binds it. Whether the guest would dissolve or precipitate isn't tested.", "known_errors": "In our tests on 14 cases in metals, twice the area moved the lowest segregation energy by 0.04 eV on average (6% of the mean size, and at most 0.20 eV), and the change in the work of separation by 0.05 eV on average (5% of the mean size, and at most 0.39 eV). Harder searches on other potentials found a form over 0.05 eV lower, in the bulk or at the boundary, in none of 40 random cases, and on the faces in 1 of 40.", "lab_check": "This sort missed its lab check, of segregation energies in metals. Differences between guests' enthalpies in one metal were off by 0.43 eV, or 139% of their measured size. The median of three of our higher-energy boundaries stood for a polycrystal. Ours is the lowest site's energy at 0 K, while a measurement is made hot, and averages over many sites.", "clean_boundary": {"method": "r²SCAN", "crystal": "fcc", "sigma": 3, "disorientation_deg": 60.0, "energy_J_m2": 0.657, "excess_volume_A": 0.1, "work_of_separation_J_m2": 2.94, "roomiest_hole_radius_A": 1.91, "roomiest_hole_radius_in_the_bulk_A": 1.79, "repeat_in_coincidence_cells": 1, "found_by": "A search of 1,000 trials on interatomic potentials, ranked by the learned PET-MAD, varied the grains' slide, the boundary's number of atoms and its repeat, at the crystal's composition. r²SCAN relaxed the lowest candidates, and this is the lowest of those that ended soundly, or the simplest that ties with it."}, "in_the_perfect_crystal": [{"form": "in place of Cu", "r²SCAN": {"site_without_the_guest": {"neighbours": "12 Cu at a mean 2.53 Å", "Voronoi_volume_A3": 11.4}, "guest_to_neighbours_A": {"Cu": [2.55, 2.55, 2.55, 2.56, 2.56, 2.56, 2.56, 2.56, 2.57, 2.57, 2.57, 2.57]}, "guest_Voronoi_volume_A3": 11.9, "largest_move_of_the_host_A": 0.04, "guest_Bader_charge_e": -0.75}}, {"form": "interstitial", "r²SCAN": {"nearest_site_of_the_clean_cell_A": 1.5, "guest_to_neighbours_A": {"Cu": [2.08, 2.12, 2.13, 2.14, 2.16, 2.23]}, "guest_Voronoi_volume_A3": 9.6, "largest_move_of_the_host_A": 0.58, "guest_Bader_charge_e": -0.8, "above_the_lowest_eV": 1.96}}], "at_the_boundary": [{"form": "in place of Cu, 1.1 Å from the plane", "such_places_per_nm2": 6.39, "r²SCAN": {"site_without_the_guest": {"neighbours": "11 Cu at a mean 2.50 Å", "Voronoi_volume_A3": 11.6}, "guest_to_neighbours_A": {"Cu": [2.41, 2.41, 2.43, 2.43, 2.47, 2.47, 2.48, 2.58, 2.59, 2.75]}, "guest_Voronoi_volume_A3": 12.1, "largest_move_of_the_host_A": 0.44, "guest_Bader_charge_e": -0.77, "segregation_energy_eV": -0.5}}, {"form": "in place of Cu, 0.9 Å from the plane", "such_places_per_nm2": 6.39, "r²SCAN": {"site_without_the_guest": {"neighbours": "12 Cu at a mean 2.58 Å", "Voronoi_volume_A3": 12.0}, "guest_off_that_site_A": 0.5, "guest_to_neighbours_A": {"Cu": [2.39, 2.39, 2.43, 2.43, 2.44, 2.44, 2.64, 2.64, 2.65, 2.87, 2.95]}, "guest_Voronoi_volume_A3": 12.4, "largest_move_of_the_host_A": 0.18, "guest_Bader_charge_e": -0.76, "segregation_energy_eV": -0.3}}, {"form": "in place of Cu, 2.5 Å from the plane", "such_places_per_nm2": 6.39, "r²SCAN": {"site_without_the_guest": {"neighbours": "11 Cu at a mean 2.51 Å", "Voronoi_volume_A3": 11.7}, "guest_to_neighbours_A": {"Cu": [2.39, 2.43, 2.52, 2.52, 2.53, 2.56, 2.57, 2.58, 2.58, 2.61, 2.61]}, "guest_Voronoi_volume_A3": 12.0, "largest_move_of_the_host_A": 0.12, "guest_Bader_charge_e": -0.76, "segregation_energy_eV": -0.29}}, {"form": "in place of Cu, 0.9 Å from the plane (the tightest site)", "such_places_per_nm2": 6.39, "r²SCAN": {"site_without_the_guest": {"neighbours": "12 Cu at a mean 2.51 Å", "Voronoi_volume_A3": 11.0}, "guest_to_neighbours_A": {"Cu": [2.38, 2.38, 2.43, 2.43, 2.47, 2.47, 2.5, 2.5, 2.58, 2.59, 2.6]}, "guest_Voronoi_volume_A3": 11.1, "largest_move_of_the_host_A": 0.21, "guest_Bader_charge_e": -0.79, "segregation_energy_eV": -0.29}}, {"form": "in place of Cu, 3.0 Å from the plane", "such_places_per_nm2": 6.39, "r²SCAN": {"site_without_the_guest": {"neighbours": "11 Cu at a mean 2.47 Å", "Voronoi_volume_A3": 11.0}, "guest_to_neighbours_A": {"Cu": [2.41, 2.42, 2.42, 2.42, 2.43, 2.43, 2.5, 2.56, 2.57, 2.58, 2.59]}, "guest_Voronoi_volume_A3": 11.2, "largest_move_of_the_host_A": 0.18, "guest_Bader_charge_e": -0.78, "segregation_energy_eV": -0.27}}, {"form": "in place of Cu, 1.6 Å from the plane (the roomiest site)", "such_places_per_nm2": 6.39, "r²SCAN": {"site_without_the_guest": {"neighbours": "13 Cu at a mean 2.60 Å", "Voronoi_volume_A3": 12.1}, "guest_to_neighbours_A": {"Cu": [2.4, 2.4, 2.42, 2.42, 2.59, 2.6, 2.66, 2.67, 2.68, 2.68, 2.88]}, "guest_Voronoi_volume_A3": 12.6, "largest_move_of_the_host_A": 0.38, "guest_Bader_charge_e": -0.76, "segregation_energy_eV": -0.24}}], "lowest_form": {"segregation_energy_eV": {"r²SCAN": -0.5, "PBEsol": -0.41, "RPBE": -0.4}, "agreement": "The methods agree on the sign. In r²SCAN, PBEsol and RPBE the boundary binds the guest. They span 0.10 eV, or 20% of the largest."}, "cohesion": {"method": "The cell is parted at the weakest cut that was found for the clean boundary (others may be as weak) by 13 Å of vacuum, with a dipole correction, and relaxed. The change in the work of separation is the guest's energy on the faces less that in its lowest form at the boundary (Rice and Wang's measure), so a positive one strengthens it and a negative one embrittles it. This is ideal brittle parting, with no plasticity, and it matters only as far as the guest gathers there. r²SCAN relaxed 3 of the potential's forms on the faces.", "lab_check": "This sort passed its lab check, of the sign of a guest's effect on cohesion in metals. Most of those measurements are loose, and the size of the change is unchecked.", "with_the_guest_in_its_lowest_form_on_or_just_under_either_face": {"form": "added, 0.7 Å beyond the outermost plane of a face", "r²SCAN": {"guest_to_neighbours_A": {"Cu": [2.29, 2.29, 2.35, 2.35, 2.55]}, "largest_move_of_the_host_A": 0.14, "guest_Bader_charge_e": -0.73, "change_in_work_function_eV": 0.19, "segregation_energy_eV": -2.6}, "change_in_work_of_separation_eV_per_guest": {"r²SCAN": -2.09, "PBEsol": -1.98, "RPBE": -1.85}, "at_this_coverage": {"r²SCAN": {"J_m2": -0.53, "percent_of_the_clean_work": -18.2}}, "agreement": "The methods agree on the sign. In r²SCAN, PBEsol and RPBE it lowers the work of separation of the boundary. They span 0.24 eV, or 11% of the largest."}, "with_the_guest_left_where_that_cut_finds_it": {"form": "in place of Cu, 0.2 Å beyond the outermost plane of a face", "r²SCAN": {"site_without_the_guest": {"neighbours": "7 Cu at a mean 2.48 Å"}, "guest_to_neighbours_A": {"Cu": [2.37, 2.37, 2.53, 2.54, 2.56, 2.56, 2.62]}, "largest_move_of_the_host_A": 0.13, "guest_Bader_charge_e": -0.78, "change_in_work_function_eV": 0.01, "segregation_energy_eV": -2.23}, "change_in_work_of_separation_eV_per_guest": {"r²SCAN": -1.72, "PBEsol": -1.63, "RPBE": -1.46}, "at_this_coverage": {"r²SCAN": {"J_m2": -0.44, "percent_of_the_clean_work": -15.0}}, "agreement": "The methods agree on the sign. In r²SCAN, PBEsol and RPBE it lowers the work of this parting, which isn't the easiest. They span 0.26 eV, or 15% of the largest."}}, "structure": {"about": "The lowest form at the boundary, relaxed in r²SCAN, in Å, from the guest outwards. The boundary is normal to z.", "cell": [[5.057, 6.193, 0.0], [-5.057, 6.193, 0.0], [0.0, 0.0, 42.538]], "atoms": "S 0.00 0.00 0.00; Cu -1.27 1.98 -0.50; Cu 1.27 1.98 -0.50; Cu -1.24 -0.81 1.93; Cu 1.24 -0.81 1.93; Cu 1.29 -0.09 -2.10; Cu -1.28 -0.09 -2.11; Cu 0.00 -2.13 -1.27; Cu -2.58 -0.10 0.04; Cu 2.58 -0.10 0.04; Cu 0.00 1.32 2.41; Cu 0.00 -2.87 1.11; Cu 0.00 2.01 -2.78; Cu -2.56 -2.18 -1.35; Cu 2.57 -2.18 -1.35; Cu 0.00 3.48 1.07; Cu -2.53 1.30 2.32; Cu 2.54 1.30 2.32; Cu 2.53 -2.73 1.05; Cu -2.53 -2.73 1.05; Cu 0.00 -0.83 4.04; Cu -2.52 1.98 -2.76; Cu 2.52 1.98 -2.76; Cu 0.00 4.04 -1.33; Cu 0.00 -0.06 -4.26; Cu -1.26 -2.14 -3.51; Cu 1.26 -2.14 -3.51; Cu -3.80 -0.07 -2.09; Cu 3.80 -0.07 -2.09; Cu -3.79 -0.80 1.98; Cu 3.79 -0.80 1.98; Cu 1.27 -4.20 -0.54; Cu -1.27 -4.20 -0.54; Cu -1.26 -2.91 3.26; Cu 1.27 -2.91 3.26; Cu -1.27 3.29 3.26; Cu 1.27 3.29 3.26; Cu -2.51 -0.84 4.04; Cu 2.51 -0.84 4.04; Cu -2.52 -0.07 -4.26; Cu 2.53 -0.07 -4.26; Cu -1.27 1.22 4.63; Cu 1.27 1.22 4.63; Cu 0.00 -4.17 -2.74; Cu 0.00 -4.94 2.40; Cu -1.26 2.00 -4.97; Cu 1.27 2.00 -4.97; Cu -1.26 4.06 -3.54; Cu 1.26 4.06 -3.54; Cu 0.00 -2.13 -5.71; Cu -3.79 1.22 4.64; Cu 0.00 6.11 0.06; Cu 3.79 1.22 4.64; Cu 0.00 -2.93 5.44; Cu 0.00 3.26 5.45; Cu -1.26 -0.87 6.18; Cu 1.27 -0.87 6.19; Cu -1.26 -0.07 -6.43; Cu 1.27 -0.07 -6.43; Cu -2.52 -2.13 -5.71; Cu 2.53 -2.13 -5.71; Cu -1.26 -4.19 -4.95; Cu 1.27 -4.19 -4.95; Cu -2.53 -2.93 5.44; Cu 2.53 -2.93 5.44; Cu 0.00 5.34 4.06; Cu 0.00 1.19 6.85; Cu 0.00 4.07 -5.71; Cu -3.78 -0.87 6.18; Cu 3.79 -0.87 6.18; Cu -2.52 1.19 6.85; Cu 2.53 1.19 6.85; Cu 0.01 2.00 -7.15; Cu -3.78 -0.07 -6.43; Cu 3.80 -0.07 -6.43; Cu 0.00 6.14 -4.25; Cu -2.53 2.00 -7.15; Cu 2.54 2.00 -7.15; Cu -1.26 -2.95 7.62; Cu 1.27 -2.95 7.62; Cu -1.26 -2.13 -7.90; Cu 1.27 -2.13 -7.90; Cu 0.01 -4.20 -7.15; Cu -1.26 3.25 7.62; Cu 1.27 3.25 7.62; Cu 0.00 -0.89 8.35; Cu 0.00 -5.00 6.86; Cu 0.01 -0.07 -8.61; Cu -2.52 -0.89 8.35; Cu 2.53 -0.89 8.35; Cu -1.26 4.06 -7.90; Cu 1.27 4.06 -7.90; Cu -2.52 -0.07 -8.61; Cu 2.54 -0.07 -8.61; Cu -1.26 1.17 9.05; Cu 1.27 1.17 9.05; Cu -1.26 2.00 -9.34; Cu 1.27 2.00 -9.34; Cu -3.79 1.17 9.05; Cu 3.80 1.17 9.05; Cu 0.00 5.31 8.35; Cu 0.01 -2.97 9.80; Cu 0.01 -2.13 -10.09; Cu -1.26 -4.19 -9.34; Cu 1.27 -4.19 -9.34; Cu 0.01 3.23 9.80; Cu -2.52 -2.97 9.80; Cu 2.53 -2.97 9.80; Cu 0.01 6.13 -8.61; Cu -2.52 -2.13 -10.09; Cu 2.54 -2.13 -10.09; Cu -1.26 -0.91 10.53; Cu 1.27 -0.91 10.53; Cu -1.25 -0.07 -10.79; Cu 1.27 -0.07 -10.79; Cu 0.01 4.06 -10.09; Cu -3.79 -0.91 10.53; Cu 3.80 -0.91 10.53; Cu 0.01 1.15 11.24; Cu -3.78 -0.07 -10.79; Cu 3.80 -0.07 -10.79; Cu -2.52 1.15 11.24; Cu 2.54 1.15 11.24; Cu 0.01 2.00 -11.52; Cu -2.52 2.00 -11.52; Cu 2.54 2.00 -11.52; Cu 0.01 -4.19 -11.52; Cu 0.01 -5.04 11.24; Cu -1.25 -2.98 11.98; Cu 1.27 -2.99 11.98; Cu -1.26 3.21 11.98; Cu 1.27 3.21 11.98; Cu -1.25 -2.14 -12.30; Cu 1.27 -2.14 -12.30; Cu 0.01 -0.93 12.71; Cu 0.01 -0.07 -12.95; Cu -2.52 -0.93 12.71; Cu 2.54 -0.93 12.71; Cu -1.25 4.06 -12.30; Cu 1.28 4.06 -12.30; Cu -2.51 -0.07 -12.95; Cu 2.54 -0.07 -12.95; Cu -1.25 1.13 13.42; Cu 1.27 1.13 13.42; Cu 0.01 5.26 12.71; Cu -1.25 2.00 -13.70; Cu 1.28 2.00 -13.70; Cu -3.78 1.13 13.42; Cu 3.80 1.13 13.42; Cu 0.01 6.12 -12.95; Cu -1.25 -4.19 -13.70; Cu 1.28 -4.19 -13.70; Cu 0.01 -3.00 14.17; Cu 0.01 3.19 14.17; Cu 0.01 -2.15 -14.54; Cu -2.52 -3.00 14.17; Cu 2.54 -3.00 14.17; Cu -2.51 -2.15 -14.54; Cu 2.54 -2.15 -14.54; Cu -1.25 -0.95 14.89; Cu 1.28 -0.95 14.89; Cu 0.01 4.04 -14.54; Cu -1.25 -0.09 -15.07; Cu 1.28 -0.09 -15.07; Cu -3.78 -0.95 14.89; Cu 3.80 -0.95 14.89; Cu -3.78 -0.09 -15.07; Cu 3.81 -0.09 -15.07; Cu 0.01 1.11 15.60; Cu -2.52 1.11 15.60; Cu 2.54 1.11 15.60; Cu 0.02 1.97 -15.89; Cu -2.51 1.97 -15.89; Cu 2.55 1.97 -15.89; Cu 0.01 -5.08 15.60; Cu 0.02 -4.22 -15.89; Cu -1.25 -3.02 16.37; Cu 1.28 -3.02 16.37; Cu -1.25 3.17 16.37; Cu 1.28 3.17 16.37; Cu -1.25 -2.25 -16.85; Cu 1.28 -2.25 -16.85; Cu 0.01 -0.97 17.06; Cu 0.02 -0.17 -17.14; Cu -2.51 -0.97 17.06; Cu 2.54 -0.97 17.06; Cu -2.51 -0.17 -17.14; Cu 2.54 -0.17 -17.14; Cu -1.25 3.94 -16.85; Cu 1.28 3.94 -16.85; Cu 0.01 5.22 17.06; Cu -1.25 1.10 17.77; Cu 1.28 1.10 17.77; Cu 0.02 6.03 -17.14; Cu -3.78 1.10 17.77; Cu 3.81 1.10 17.77; Cu -1.25 1.78 -18.07; Cu 1.28 1.78 -18.07; Cu -1.25 -4.41 -18.07; Cu 1.28 -4.41 -18.07; Cu 0.01 -3.05 18.59; Cu 0.01 3.15 18.59; Cu -2.51 -3.05 18.59; Cu 2.54 -3.05 18.59; Cu -1.25 -0.48 -19.17; Cu 1.28 -0.48 -19.17; Cu -1.25 -1.00 19.22; Cu 1.28 -1.00 19.22; Cu 0.02 -2.58 -19.22; Cu -3.78 -0.48 -19.17; Cu 3.81 -0.48 -19.17; Cu -2.51 -2.58 -19.22; Cu 0.02 3.61 -19.22; Cu 2.54 -2.58 -19.22; Cu -3.78 -1.00 19.22; Cu 3.81 -1.00 19.22; Cu 0.02 1.08 19.92; Cu -2.51 1.08 19.92; Cu 2.54 1.07 19.92; Cu 0.02 1.39 -20.23; Cu -2.51 1.39 -20.23; Cu 2.54 1.39 -20.23; Cu 0.02 -5.12 19.92; Cu 0.02 -4.81 -20.23; Cu -1.25 3.09 20.89; Cu -1.25 -3.10 20.89; Cu 1.28 3.09 20.89; Cu 1.28 -3.10 20.89; Cu 0.02 -0.97 -21.21; Cu -2.51 -0.97 -21.21; Cu 2.54 -0.97 -21.21; Cu 0.02 5.22 -21.21"}, "run_times": ["relaxations with the learned potential PET-MAD, which propose the guest's sites, 3 runs (108 to 232 atoms): 130 to 1,144 s each on 16 vCPUs (AMD EPYC).", "r²SCAN relaxation, 4 runs (108 to 109 atoms): 79 to 245 s each on 8 vCPUs (AMD EPYC).", "r²SCAN single point, with a search for lower electronic states, in the DFT code (108 atoms): 354 s on 16 vCPUs (AMD EPYC).", "r²SCAN single point, with a search for lower electronic states, in the DFT code, 10 runs (108 to 233 atoms): 29 to 171 s each on one H200.", "PBEsol stresses of the perfect crystal, for its lattice, in the DFT code (1 atoms): 4 s on 16 vCPUs (AMD EPYC).", "PBEsol single point, with a search for lower electronic states, in the DFT code, 2 runs (108 atoms): 319 to 324 s each on 8 vCPUs (AMD EPYC).", "RPBE stresses of the perfect crystal, for its lattice, in the DFT code (1 atoms): 5 s on 16 vCPUs (AMD EPYC).", "RPBE single point, with a search for lower electronic states, in the DFT code, 2 runs (108 atoms): 350 to 466 s each on 8 vCPUs (AMD EPYC).", "r²SCAN relaxation (232 atoms): 412 s on 16 vCPUs (AMD EPYC).", "r²SCAN relaxation, 12 runs (232 to 233 atoms): 14 to 22 s each on one H200.", "r²SCAN relaxation, 4 runs (232 to 233 atoms): 21 to 31 s each on one H100.", "r²SCAN single point, with a search for lower electronic states, in the DFT code, 2 runs (232 atoms): 96 to 120 s each on one H100.", "PBEsol single point, with a search for lower electronic states, in the DFT code, 4 runs (232 to 233 atoms): 44 to 60 s each on one H100.", "PBEsol single point, with a search for lower electronic states, in the DFT code (232 atoms): 39 s on one H200.", "RPBE single point, with a search for lower electronic states, in the DFT code, 2 runs (232 atoms): 46 to 62 s each on one H100.", "RPBE single point, with a search for lower electronic states, in the DFT code, 3 runs (232 to 233 atoms): 42 to 58 s each on one H200."]}